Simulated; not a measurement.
{"series": "Pd clusters on bare NiSi(010), in the setting Pnma, whose b is the shortest axis", "what_changes": "the number of atoms", "about": "These values are gathered from the members' own records, and the series may have further members that aren't given here. A pair of members is compared in the methods that have both. The methods disagree on it if two put it in opposite orders, each by more than any stated margin, and it's otherwise too close to tell if one is within that margin. Signs are counted likewise. A percentage is null where the mean size is within the margin. Agreement between methods doesn't show that they're right.", "quantities": [{"quantity": "energy per atom over the bulk metal, in eV", "methods_and_checks": ["Slab DFT in our DFT code, on the lowest flat and heaped clusters that a search with learned potentials and DFT found. Each semilocal method relaxed those, and any hybrid's or VASP's values are single points. A positive binding is a gain. One that breaks or much stretches a bond of the slab counts as reacted, and is used only where no other was found, or where most clusters react. A cluster is heaped if an atom sits on top of others, or stands over 1.2 Å above one and clearly further from the slab, so an upright one counts. Any other is called flat, and can be tilted, puckered or even three-dimensional. Either may be a saddle. This method missed our own marks against measurements. In r²SCAN+rVV10, dimers' binding on metals had a median error of 47% (0.09 eV; always guessing the measured median gives 34%), too strong in 6 of 14, with the right sign in 10 of 11 changes over 0.1 eV. Lone atoms' binding, nearly all on metals, had a median error of 26% (0.53 eV; always guessing the measured median gives 15%), too strong in 21 of 26, with the right sign in 48 of 62 changes over 0.1 eV. Whether the flat cluster of six is the lower gave the observed wetting in 50 of 59 pairs, and wrongly said 'wets' in 9 and 'does not wet' in 0, while guessing that metals alone are wetted gets 50. No nitride, silica or passivated face was among these. The search can miss a form's lowest cluster, and the slab, its mesh or a sheet's cell can be too small. A search of twice the effort from another seed, on 25 random pairs whose surface mostly stays intact, ended over 0.1 eV lower for 8 of 129 structures and as much higher for 1 (by at most 1.2 eV, or 11% of that one's binding against free atoms). It found 6 forms that the first hadn't, and missed 3. With a denser mesh (and a metal one layer thicker) or a wider sheet, the binding per atom of 12 clusters of four against free atoms moved by at most 0.09 eV (2%). Heaped less flat moved by at most 0.11 eV (10% of its mean size), but for one case whose new search missed the lowest heap, by 2.0 eV."], "members": [{"member": "2 atoms", "note": "The surface reacts, and a lower structure may well have been missed.", "r²SCAN+rVV10": -0.92, "RPBE": -0.95}, {"member": "3 atoms", "note": "The surface reacts, and a lower structure may well have been missed.", "r²SCAN+rVV10": -1.01, "RPBE": -1.03}], "agreement": {"margin": 0.04, "RPBE against r²SCAN+rVV10": {"on_each_member's_sign": {"agree": 2, "disagree": 0}, "on_each_pair's_order": {"agree": 1, "disagree": 0}, "mean_difference": -0.025, "mean_absolute_difference_as_percent_of_the_mean_size": 2.6, "mean_absolute_difference_in_changes_between_members_as_percent_of_their_mean_size": 11.1}}}]}